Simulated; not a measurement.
{"property": "cleavage with guests", "host": "Ir", "host_structure": "fcc", "plane": "(1 0 0)", "guest": "H between sites", "coverage": "27.08 per nm², which is 2 in 1 of the plane's own cells", "series": ["The cleavage of fcc Ir on (1 0 0), with guests between sites, 2 in 1 cell", "The cleavage of fcc Ir on (1 0 0), with H between sites"], "definition": "The guests lie in an ordered sheet at the cut. The work of separation is the energy to part the crystal at a cut, per unit area, and so is the sum of the two new faces' energies. The rigid one moves the two sides apart with no atom relaxed, and the traction is its slope with the opening. The relaxed work's change for each guest is the guest's energy on the new face less that in the crystal, which is the segregation energy in Rice and Wang's theory of embrittlement. A negative one weakens the crystal. The number of guests is fixed, as in a fast fracture, and every cell is neutral. The relaxed work takes them from their lowest form in the crystal to their lowest on a face, and the rigid one parts the crystal as it has relaxed around them. The rigid values are those of one cut. The cut one layer further along, or one that leaves the guests on the other half, can be weaker. Other defects of the same atoms in the crystal, such as a guest on a host atom's site, with that atom pushed out, weren't searched, and may be lower. The z axis is the plane's normal, so a slab's upper face is (1 0 0).", "method": "r²SCAN in VASP 6.6.1 (a patched build), on 8 sites that are 15.4 Å thick, in a cell of 2.72 × 2.72 Å, with about 12.5 Å of vacuum once they're apart. The learned potential PET-MAD ranked the plane's cuts, of which r²SCAN's lowest was taken, and searched the clean faces for a reconstruction in this cell. It then relaxed the guest from a grid over the faces and from just under them, with the second on either face or in a molecule, and from the crystal's empty spheres near the cut, in 282 relaxations. r²SCAN relaxed the lowest forms, and every value and structure here is DFT's. In the crystal the plane's lattice and the cell's lean were held, and its height relaxed on the coarser mesh, so the traction at no opening isn't quite zero. The guest was given no moment of its own in its relaxations. In the guest's relaxations, the host's own atoms were given moments only on a face whose clean form has some. Proposed forms in which a layer peels off, or a whole dense plane of a clean face slides onto other sites, were left out, since in a metastable crystal they begin another phase. The slab's middle, with 2 of its atoms, was held as in the crystal. The rest was relaxed on 98 k-points, and the energy is on 288 k-points, with Methfessel–Paxton smearing of 0.16 eV and, where its faces differ, a dipole correction. A relaxation had that only if the slab has a gap and its two vacuum levels differ by over 1 eV. The closed cell has the same points in the plane, and its cut was opened by lengthening its third vector, with fewer points along that as it opens, which can move the curve's tail by up to 3% of the work. All values are from plane waves to 600 eV and the PAW datasets Ir_sv_GW and H_GW. Stresses were corrected for the basis's Pulay stress. Moments, parallel on each face, were tried on any d elements among the atoms that lose bonds. A magnetic state is given if it's over 4 meV lower, so where moments are just setting in, a traction can be too high by a few per cent of the peak. PBEsol, RPBE and r²SCAN+rVV10 repeated the key energies, and the traction at r²SCAN's peak, as single points on its structures, strained to their own lattices, but for r²SCAN+rVV10, which is on r²SCAN's. The other functionals had the starting moments of r²SCAN's magnetic states, and tried no others. Bader's charges are from critic2. Neighbours are listed out to 3.32 Å, or to 1.22 times the nearest one's distance if that is more, and gaps are those on the k-mesh. There is no spin–orbit coupling, zero-point motion or temperature.", "known_errors": "On the cases calculated so far, the main method passed its check against published measurements, most of them taken from abstracts or at second hand: against hydrogen's measured heats of adsorption on metals, less those of solution, the sign was right in 16 of 16. The size was off by 27% (0.19 eV) at the median of 16, and typically 1.3 times the measured one, and the order was right in 96% of the pairs whose measurements differ by over 30%. In a few tests, a finer k-mesh, a thicker slab or single points in a second code, our DFT code, moved a guest's change in the relaxed work by about 0.01 eV, or under 1% of its cell's work. A harder search of 9 random cases moved none by over 0.01 eV. Those forms are included, but a face, or a guest on a site, may have a lower one too. The changes in the rigid work and the traction depend far more on the guest's form, and on how it lies to the cut: with N in AlN, two equally low forms give the first as 0.0 and −1.0 eV. ", "doubts": ["Some of these results are doubtful; see the notes after them."], "change_in_the_relaxed_work_eV_per_guest": {"r2SCAN": -1.45, "PBEsol": -1.51, "RPBE": -1.29, "r2SCAN+rVV10": -1.55}, "agreement_on_that_change": "The methods agree on the sign. They span 0.26 eV, or 18% of their mean size.", "change_in_the_relaxed_work_percent": {"r2SCAN": -98.2, "PBEsol": -98.7, "RPBE": -102.3, "r2SCAN+rVV10": -92.8}, "change_in_the_rigid_work_eV_per_guest": {"r2SCAN": -1.52, "PBEsol": -1.58, "RPBE": -1.35, "r2SCAN+rVV10": -1.63}, "change_in_the_peak_traction_percent": {"r2SCAN": -98.3, "PBEsol": -98.8, "RPBE": -102.4, "r2SCAN+rVV10": -95.2}, "agreement_on_the_traction's_change": "The methods agree on the sign. They span 7.2 percentage points, or 7% of their mean size.", "relaxed_work_of_separation_J_per_m2": {"with_guests": {"r2SCAN": 0.116, "PBEsol": 0.09, "RPBE": -0.125, "r2SCAN+rVV10": 0.523}, "clean": {"r2SCAN": 6.39, "PBEsol": 6.69, "RPBE": 5.35, "r2SCAN+rVV10": 7.25}}, "peak_traction_GPa": {"with_guests": {"r2SCAN": 0.81, "PBEsol": 0.6, "RPBE": -1.0, "r2SCAN+rVV10": 2.43}, "clean": {"r2SCAN": 48.5, "PBEsol": 49.9, "RPBE": 42.1, "r2SCAN+rVV10": 51.1}}, "cut": {"bonds_broken_in_the_cell": "4 Ir–Ir of 2.72 Å", "outermost_atoms": "1 Ir on both faces", "gap_between_its_atomic_planes_ang": 1.92}, "perfect_crystal_r2SCAN": {"space_group": "Fm-3m (225)", "conventional_cell_to_which_the_indices_refer": {"a_ang": 3.843}, "atoms": [{"element": "Ir", "neighbours_ang": "12 Ir at 2.718", "bader_charge_e": 0.0}]}, "guest_in_the_crystal_r2SCAN": {"guests": [{"distance_from_the_cut's_middle_ang": 1.05, "neighbours_ang": "2 Ir at 1.786, 4 H at 2.718, 2 H at 2.821, 2 H at 2.865, 2 Ir at 3.238, 2 Ir at 3.266, 1 Ir at 3.301", "bader_charge_e": -0.12}, {"distance_from_the_cut's_middle_ang": 1.05, "neighbours_ang": "2 Ir at 1.786, 4 H at 2.718, 2 H at 2.821, 2 H at 2.865, 2 Ir at 3.238, 2 Ir at 3.266, 1 Ir at 3.301", "bader_charge_e": -0.12}], "expansion_along_the_normal_on_the_coarser_mesh_ang": 2.38, "starts_on_the_coarser_mesh": [{"start": "one of the search's", "ended": "as the one given"}, {"start": "one of the search's", "energy_eV": 0.0}, {"start": "one of the search's", "energy_eV": 0.02, "guests": [{"distance_from_the_cut's_middle_ang": 1.17, "neighbours_ang": "2 Ir at 1.784, 1 H at 2.350, 4 H at 2.718, 2 Ir at 3.245, 2 Ir at 3.257, 2 Ir at 3.305"}, {"distance_from_the_cut's_middle_ang": 1.18, "neighbours_ang": "2 Ir at 1.784, 1 H at 2.350, 4 H at 2.718, 4 Ir at 3.251, 2 Ir at 3.304"}]}, {"start": "a shake of the best", "energy_eV": 0.0}], "structure": {"cell_ang": [[2.718, 0.0, 0.0], [0.0, 2.718, 0.0], [0.0, 0.0, 17.755]], "atoms_ang": ["Ir 1.213 1.367 2.073", "Ir 2.574 2.726 3.931", "Ir 3.935 4.085 5.862", "Ir 5.296 5.444 7.786", "Ir 6.656 6.803 9.704", "Ir 8.016 8.161 11.628", "Ir 9.377 9.520 13.559", "Ir 10.738 10.879 15.417", "H 5.319 4.085 16.576", "H 3.914 2.726 0.914"]}}, "guest_on_a_face_r2SCAN": {"guests": [{"face": "upper", "height_over_the_host's_outermost_atom_ang": 1.16, "neighbours_ang": "2 Ir at 1.784, 4 H at 2.718, 4 Ir at 3.251, 2 Ir at 3.305", "bader_charge_e": -0.12}, {"face": "lower", "height_over_the_host's_outermost_atom_ang": 1.16, "neighbours_ang": "2 Ir at 1.784, 4 H at 2.718, 4 Ir at 3.251, 2 Ir at 3.305", "bader_charge_e": -0.12}], "work_function_eV": 5.64, "starts_on_the_coarser_mesh": [{"start": "one of the search's", "ended": "as the one given"}, {"start": "one of the search's", "energy_eV": 0.47, "guests": [{"face": "upper", "height_over_the_host's_outermost_atom_ang": 1.09, "neighbours_ang": "2 Ir at 1.744, 4 H at 1.922, 4 H at 2.718, 4 Ir at 3.229"}, {"face": "upper", "height_over_the_host's_outermost_atom_ang": 1.09, "neighbours_ang": "2 Ir at 1.744, 4 H at 1.922, 4 H at 2.718, 4 Ir at 3.229"}]}, {"start": "one of the search's", "energy_eV": 0.82, "guests": [{"face": "upper", "height_over_the_host's_outermost_atom_ang": 1.07, "neighbours_ang": "2 H at 1.457, 2 Ir at 1.729, 4 H at 2.718, 4 H at 3.084, 4 Ir at 3.221, 2 Ir at 3.300"}, {"face": "upper", "height_over_the_host's_outermost_atom_ang": 1.59, "neighbours_ang": "2 H at 1.457, 1 Ir at 1.594, 4 H at 2.718, 4 H at 3.084, 4 Ir at 3.151"}]}, {"start": "a shake of the best", "energy_eV": 0.0}], "structure": {"cell_ang": [[2.718, 0.0, 0.0], [0.0, 2.718, 0.0], [0.0, 0.0, 26.0]], "atoms_ang": ["Ir 1.358 1.360 6.304", "Ir 2.717 2.718 8.160", "Ir 4.076 4.077 10.092", "Ir 5.435 5.436 12.015", "Ir 6.794 6.795 13.937", "Ir 8.152 8.154 15.861", "Ir 9.511 9.513 17.792", "Ir 10.870 10.872 19.648", "H 1.358 2.718 20.805", "H 1.358 0.001 5.147"]}}, "clean_slab_r2SCAN": {"work_function_eV": 5.64, "largest_move_from_the_crystal's_sites_ang": 0.09}, "rigid_opening_with_guests_r2SCAN": {"columns": ["opening_ang", "energy_J_per_m2", "traction_GPa"], "rows": ["0 | 0.0 | -0.25", "0.25 | 0.004 | 0.57", "0.45 | 0.019 | 0.79", "0.56 | 0.027 | 0.81", "0.65 | 0.035 | 0.8", "0.9 | 0.053 | 0.7", "1.4 | 0.08 | 0.43", "2.2 | 0.102 | 0.11", "apart | 0.108 | –"]}, "rigid_opening_clean_r2SCAN": {"columns": ["opening_ang", "energy_J_per_m2", "traction_GPa"], "rows": ["0 | 0.0 | 0.04", "0.25 | 0.565 | 38.6", "0.45 | 1.455 | 48.0", "0.51 | 1.747 | 48.5", "0.65 | 2.42 | 46.9", "0.9 | 3.504 | 39.5", "1.4 | 5.065 | 23.1", "2.2 | 6.199 | 7.51", "apart | 6.688 | –"]}, "notes_on_the_results": {"doubts": ["The guests by themselves part the crystal by 2.4 Å, so the work is only what is left of it. A work under about 0.02 J/m², or a traction under about 0.5 GPa, is within its error of zero."]}, "run_times": ["r²SCAN relaxation of the crystal, in VASP (1 atoms): 229 s on 16 vCPUs (AMD EPYC).", "a search of cuts and their faces on the learned potential PET-MAD (8 atoms): 93 s on 16 vCPUs (AMD EPYC).", "r²SCAN relaxation of a slab, in VASP, 5 runs (8 to 10 atoms): 149 to 486 s each on 16 vCPUs (AMD EPYC).", "r²SCAN trial of moments, in VASP (8 atoms): 336 s on 16 vCPUs (AMD EPYC).", "r²SCAN relaxation of a slab, from a shake, in VASP, 2 runs (8 to 10 atoms): 615 to 825 s each on 16 vCPUs (AMD EPYC, Intel Xeon).", "a search of faces in a wider cell on the learned potential PET-MAD (8 atoms): 66 s on 16 vCPUs (AMD EPYC).", "a search of a guest's sites on the learned potential PET-MAD (8 atoms): 78 s on 16 vCPUs (AMD EPYC).", "r²SCAN single point of the closed cell, in VASP, 3 runs (8 to 10 atoms): 89 to 738 s each on 16 vCPUs (AMD EPYC).", "r²SCAN single point of a slab, in VASP, 4 runs (8 to 10 atoms): 296 to 942 s each on 16 vCPUs (AMD EPYC, Intel Xeon).", "r²SCAN single point of a partly opened cut, in VASP, 14 runs (8 to 10 atoms): 184 to 750 s each on 16 vCPUs (AMD EPYC, Intel Xeon).", "PBEsol relaxation of the crystal, in VASP (1 atoms): 30 s on 16 vCPUs (AMD EPYC).", "PBEsol single point of the closed cell, in VASP, 2 runs (8 to 10 atoms): 70 to 229 s each on 16 vCPUs (AMD EPYC).", "PBEsol single point of a slab, in VASP, 4 runs (8 to 10 atoms): 103 to 142 s each on 16 vCPUs (AMD EPYC, Intel Xeon).", "PBEsol single point of a partly opened cut, in VASP, 2 runs (8 to 10 atoms): 77 to 252 s each on 16 vCPUs (AMD EPYC).", "RPBE relaxation of the crystal, in VASP (1 atoms): 33 s on 16 vCPUs (AMD EPYC).", "RPBE single point of the closed cell, in VASP, 2 runs (8 to 10 atoms): 92 to 199 s each on 16 vCPUs (AMD EPYC, Intel Xeon).", "RPBE single point of a slab, in VASP, 4 runs (8 to 10 atoms): 127 to 171 s each on 16 vCPUs (AMD EPYC, Intel Xeon).", "RPBE single point of a partly opened cut, in VASP, 2 runs (8 to 10 atoms): 111 to 211 s each on 16 vCPUs (AMD EPYC).", "r²SCAN+rVV10 single point of the closed cell, in VASP, 2 runs (8 to 10 atoms): 228 to 465 s each on 16 vCPUs (AMD EPYC, Intel Xeon).", "r²SCAN+rVV10 single point of a slab, in VASP, 4 runs (8 to 10 atoms): 243 to 548 s each on 16 vCPUs (AMD EPYC, Intel Xeon).", "r²SCAN+rVV10 single point of a partly opened cut, in VASP, 2 runs (8 to 10 atoms): 341 to 462 s each on 16 vCPUs (AMD EPYC).", "a search of a guest's sites in the crystal on the learned potential PET-MAD (8 atoms): 133 s on 16 vCPUs (AMD EPYC).", "r²SCAN relaxation of the crystal with its guest, in VASP, 3 runs (10 atoms): 1,095 to 1,742 s each on 16 vCPUs (AMD EPYC).", "r²SCAN relaxation of the crystal with its guest, from a shake, in VASP (10 atoms): 1,706 s on 16 vCPUs (AMD EPYC)."]}